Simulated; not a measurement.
{"formula": "Y2(CO3)3", "space_group": "I2_13", "property": "elastic stiffness", "method": {"name": "r²SCAN, from the stresses under strains of about 1% with the atoms relaxed, at 0 K", "program": "dft", "known_error": "In our tests of r²SCAN on semiconductors and insulators without moments, the bulk modulus was typically 6% from the measured one (167 crystals), and the shear modulus 4%, mostly too high (57)."}, "notes": ["The constants are the independent ones, in Voigt's notation.", "The first three moduli are a polycrystal's, as Hill's means of Reuss's and Voigt's bounds, and they give the sound speeds and the Debye temperature. The hydrostatic bulk modulus is a single crystal's, in the limit of zero pressure. The minimum conductivity is Cahill's estimate of what vibrations alone would carry in the same solid fully disordered, at high temperature, and isn't the crystal's.", "An elastically stable crystal can still have unstable vibrations.", "The remaining notes are on the crystal's structure and ground state.", "The gap in r²SCAN is typically 20 to 30% too narrow, by our tests."], "caution": "Some of these results are doubtful; see the notes after them.", "structure": {"cell": {"a": 9.12}, "sites": [["Y", "8a", 0.0281, 0.0281, 0.0281], ["C", "12b", 0.3371, 0, 0.25], ["O", "12b", 0.4778, 0, 0.25], ["O", "24c", 0.0032, 0.3723, 0.2694]], "relaxed_in": "r²SCAN", "starting_structure": "a guess, made by putting other elements into another crystal's structure, and relaxing or resizing it with learned potentials"}, "values": {"bulk_modulus_GPa": 68.9, "shear_modulus_GPa": 31.0, "young_modulus_GPa": 81.0, "poisson_ratio": 0.3, "elastically_stable": true, "elastic_constants_GPa": {"C11": 150, "C12": 28.1, "C44": 19.0}, "density_g_per_cm3": 3.13, "hydrostatic_bulk_modulus_GPa": 68.9, "bulk_modulus_bounds_GPa": [68.9, 68.9], "shear_modulus_bounds_GPa": [26.2, 35.9], "universal_anisotropy_index": 1.8, "bulk_over_shear_modulus": 2.22, "young_moduli_along_x_y_z_GPa": [142, 142, 142], "linear_compressibilities_along_x_y_z_per_TPa": [4.84, 4.84, 4.84], "longitudinal_sound_speed_km_per_s": 5.93, "transverse_sound_speed_km_per_s": 3.15, "mean_sound_speed_km_per_s": 3.52, "debye_temperature_K": 439, "minimum_lattice_thermal_conductivity_W_per_m_K": 1.2}, "ground_state": {"method": "r²SCAN", "program": "dft", "energy_above_hull_meV_per_atom": 0, "magnetic_order": "none"}, "notes_on_the_results": {"notes": ["The crystal is so anisotropic that its polycrystal's shear modulus, and what follows from that, is only a rough guide."]}, "run_times": {"this_property": ["r²SCAN relaxation in a fixed cell for the elastic constants, 3 runs (28 atoms, 4×4×4 k-mesh): from 11 s (2 steps) to 46 s (8 steps) on 16 vCPUs (AMD EPYC), summing to 1.7 min."]}}